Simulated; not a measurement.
{"series": "Ordered monolayers: R = octyl; bare GaN(10-10); 4.06 molecules per nm²", "what_changes": "the head", "about": "These values are gathered from the members' own records, and the series may have further members that aren't given here. A pair of members is compared in the methods that have both. The methods disagree on it if two put it in opposite orders, each by more than any stated margin, and it's otherwise too close to tell if one is within that margin. Signs are counted likewise. A percentage is null where the mean size is within the margin. Agreement between methods doesn't show that they're right.", "quantities": [{"quantity": "the energy of the equation, per molecule, in eV", "methods_and_checks": ["Plane-wave PAW DFT in VASP 6.6.1, at 0 K with no vibrations. rev-vdW-DF2 relaxed the structures, and r²SCAN+rVV10, optB88-vdW and BEEF-vdW are single points on those. These calculations missed our marks against measured monolayers, as their changes of work function are off by 69 to 87%, mostly too negative, and their energies are unchecked. A second, harder search of 55 random layers found a packing over 0.1 eV lower for 3 of them, by up to 0.3 eV (16%). It moved their changes of work function, which depend strongly on the packing, by about 0.14 eV (12%) on average, and by up to 1.6 eV."], "members": [{"member": "R–COOH → RCOO* + H*", "rev-vdW-DF2": -3.64, "r²SCAN+rVV10": -3.9, "optB88-vdW": -4.04, "BEEF-vdW": -3.39}, {"member": "R–NH₂ → RNH₂*", "note": "Protons moved as it relaxed. In each cell the molecules have given 1 to the face, where by the equation they give none. The values are of the relaxed structure.", "rev-vdW-DF2": -2.48, "r²SCAN+rVV10": -2.66, "optB88-vdW": -2.82, "BEEF-vdW": -2.06}, {"member": "R–OH → RO* + H*", "rev-vdW-DF2": -3.01, "r²SCAN+rVV10": -3.22, "optB88-vdW": -3.37, "BEEF-vdW": -2.72}, {"member": "R–PO(OH)₂ → RPO₃H* + H*", "note": "Protons moved as it relaxed. In each cell the molecules have given 3 to the face, where by the equation they give 2. The values are of the relaxed structure.", "rev-vdW-DF2": -4.84, "r²SCAN+rVV10": -5.2, "optB88-vdW": -5.29, "BEEF-vdW": -4.41}, {"member": "R–SH → RS* + H*", "rev-vdW-DF2": -3.3, "r²SCAN+rVV10": -3.51, "optB88-vdW": -3.64, "BEEF-vdW": -2.92}, {"member": "R–SO₃H → RSO₃* + H*", "rev-vdW-DF2": -4.01, "r²SCAN+rVV10": -4.35, "optB88-vdW": -4.46, "BEEF-vdW": -3.67}], "agreement": {"margin": 0.1, "all methods": {"on_each_member's_sign": {"agree": 6, "disagree": 0}, "on_each_pair's_order": {"agree": 15, "disagree": 0}}, "r²SCAN+rVV10 against rev-vdW-DF2": {"on_each_member's_sign": {"agree": 6, "disagree": 0}, "on_each_pair's_order": {"agree": 15, "disagree": 0}, "mean_difference": -0.26, "mean_absolute_difference_as_percent_of_the_mean_size": 7.3, "mean_absolute_difference_in_changes_between_members_as_percent_of_their_mean_size": 8.9}, "optB88-vdW against rev-vdW-DF2": {"on_each_member's_sign": {"agree": 6, "disagree": 0}, "on_each_pair's_order": {"agree": 15, "disagree": 0}, "mean_difference": -0.39, "mean_absolute_difference_as_percent_of_the_mean_size": 11.0, "mean_absolute_difference_in_changes_between_members_as_percent_of_their_mean_size": 6.1}, "BEEF-vdW against rev-vdW-DF2": {"on_each_member's_sign": {"agree": 6, "disagree": 0}, "on_each_pair's_order": {"agree": 15, "disagree": 0}, "mean_difference": 0.352, "mean_absolute_difference_as_percent_of_the_mean_size": 9.9, "mean_absolute_difference_in_changes_between_members_as_percent_of_their_mean_size": 8.8}}}, {"quantity": "the change of work function, in eV", "methods_and_checks": ["Plane-wave PAW DFT in VASP 6.6.1, at 0 K with no vibrations. rev-vdW-DF2 relaxed the structures, and r²SCAN+rVV10, optB88-vdW and BEEF-vdW are single points on those. These calculations missed our marks against measured monolayers, as their changes of work function are off by 69 to 87%, mostly too negative, and their energies are unchecked. A second, harder search of 55 random layers found a packing over 0.1 eV lower for 3 of them, by up to 0.3 eV (16%). It moved their changes of work function, which depend strongly on the packing, by about 0.14 eV (12%) on average, and by up to 1.6 eV."], "members": [{"member": "R–COOH → RCOO* + H*", "rev-vdW-DF2": -0.88, "r²SCAN+rVV10": -0.83, "optB88-vdW": -0.87, "BEEF-vdW": -0.75}, {"member": "R–NH₂ → RNH₂*", "note": "Protons moved as it relaxed. In each cell the molecules have given 1 to the face, where by the equation they give none. The values are of the relaxed structure.", "rev-vdW-DF2": -1.58, "r²SCAN+rVV10": -1.54, "optB88-vdW": -1.57, "BEEF-vdW": -1.5}, {"member": "R–OH → RO* + H*", "rev-vdW-DF2": -0.33, "r²SCAN+rVV10": -0.25, "optB88-vdW": -0.32, "BEEF-vdW": -0.19}, {"member": "R–PO(OH)₂ → RPO₃H* + H*", "note": "Protons moved as it relaxed. In each cell the molecules have given 3 to the face, where by the equation they give 2. The values are of the relaxed structure.", "rev-vdW-DF2": 0.43, "r²SCAN+rVV10": 0.55, "optB88-vdW": 0.46, "BEEF-vdW": 0.62}, {"member": "R–SH → RS* + H*", "rev-vdW-DF2": -0.88, "r²SCAN+rVV10": -0.81, "optB88-vdW": -0.86, "BEEF-vdW": -0.75}, {"member": "R–SO₃H → RSO₃* + H*", "rev-vdW-DF2": -0.47, "r²SCAN+rVV10": -0.4, "optB88-vdW": -0.46, "BEEF-vdW": -0.34}], "agreement": {"margin": 0.3, "all methods": {"on_each_member's_sign": {"agree": 5, "disagree": 0, "too_close_to_tell": 1}, "on_each_pair's_order": {"agree": 13, "disagree": 0, "too_close_to_tell": 2}}, "r²SCAN+rVV10 against rev-vdW-DF2": {"on_each_member's_sign": {"agree": 5, "disagree": 0, "too_close_to_tell": 1}, "on_each_pair's_order": {"agree": 13, "disagree": 0, "too_close_to_tell": 2}, "mean_difference": 0.0717, "mean_absolute_difference_as_percent_of_the_mean_size": 9.4, "mean_absolute_difference_in_changes_between_members_as_percent_of_their_mean_size": 4.0}, "optB88-vdW against rev-vdW-DF2": {"on_each_member's_sign": {"agree": 6, "disagree": 0}, "on_each_pair's_order": {"agree": 13, "disagree": 0, "too_close_to_tell": 2}, "mean_difference": 0.015, "mean_absolute_difference_as_percent_of_the_mean_size": 2.0, "mean_absolute_difference_in_changes_between_members_as_percent_of_their_mean_size": 1.1}, "BEEF-vdW against rev-vdW-DF2": {"on_each_member's_sign": {"agree": 5, "disagree": 0, "too_close_to_tell": 1}, "on_each_pair's_order": {"agree": 13, "disagree": 0, "too_close_to_tell": 2}, "mean_difference": 0.133, "mean_absolute_difference_as_percent_of_the_mean_size": 17.5, "mean_absolute_difference_in_changes_between_members_as_percent_of_their_mean_size": 4.8}}}]}